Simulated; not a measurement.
{"formula": "La6Ge2VS14", "space_group": "P3", "property": "orbital make-up of the electronic states", "method": {"name": "r²SCAN, with Löwdin's projections of the states", "program": "our DFT code", "known_error": "In our tests on 61 crystals, our DFT code and VASP agreed within 0.05 eV on a centre and 1 point on a share nine times in ten, but another choice of orbitals often changes a share by 10 to 60% of itself, and typically moves a centre by 0.1 eV, or by 0.3 for an early metal's d and 0.7 for a metal's p."}, "notes": ["Our DFT code projects the states on free atoms' orbitals, made orthogonal by Löwdin's method, and our own script averages over energy, so counts and shares are approximate.", "A shell's centre is the mean energy of the middle 80% of its filled states, over all its element's atoms, and its marks are the means around their 10% and 90% points. Its count includes its share of the bonds, so a formally empty shell has one too.", "Energies are from the valence-band top, and states are counted down to −12 eV, or −17 for La 5d, Ge 4s, Ge 4p, V 3d and S 3p. A shell may have gaps between its marks, so its centre is a mean and needn't be a level. Weight in a distant band can pull a mark far out, and the centre too.", "The shares of the highest filled and the lowest empty state are means over any states that are degenerate with them. Those within 0.3 eV can differ, since a flatter band nearby can outweigh that state.", "The rest of the states lies in shells that aren't named, such as most elements' outer s, or in no orbital, as between the atoms. Most metals' empty p shells aren't projected on, so their neighbours' counts and shares take in part of that weight.", "The d shell of La is wide enough to take in part of the neighbours' states, so its weight in the filled states can be too high.", "The f shell of La is empty in the free atom, so its count is mixed in from other states, and its weight in the filled states depends much on the projection.", "r²SCAN puts the empty f levels of La too low, so their share of the lowest empty states can be too high.", "The remaining notes are on the crystal's structure and ground state.", "r²SCAN can choose the wrong magnetic order, or give one to a crystal that really has none."], "caution": "The crystal's structure or ground state is in some doubt; see the notes after the results.", "structure": {"cell": {"a": 10.37, "c": 5.846}, "sites": [["La", "3d", 0.0219, 0.4592, 0], ["La", "3d", 0.3102, 0.2082, 0.5031], ["Ge", "1a", 0, 0, 0.9219], ["Ge", "1b", "1/3", "2/3", 0.4142], ["V", "1c", "2/3", "1/3", 0.2688], ["S", "1a", 0, 0, 0.2942], ["S", "1b", "1/3", "2/3", 0.7869], ["S", "3d", 0.0789, 0.2251, 0.7738], ["S", "3d", 0.1887, 0.7475, 0.2675], ["S", "3d", 0.4269, 0.2474, 0.0332], ["S", "3d", 0.5096, 0.0936, 0.5003]], "relaxed_in": "r²SCAN", "starting_structure": "a guess, made by putting other elements into another crystal's structure, and relaxing or resizing it with learned potentials"}, "values": {"filled_shells": {"La 5d": {"electrons_per_atom": 1.7, "centre_eV": null, "lower_mark_eV": null, "upper_mark_eV": -2.1}, "La 4f": {"electrons_per_atom": 0.2, "centre_eV": -2.39, "lower_mark_eV": -3.9, "upper_mark_eV": -1.2}, "Ge 4s": {"electrons_per_atom": 1.1, "centre_eV": -10.93, "lower_mark_eV": -14.8, "upper_mark_eV": -7.6}, "Ge 4p": {"electrons_per_atom": 2.1, "centre_eV": null, "lower_mark_eV": null, "upper_mark_eV": -3.8}, "V 3d": {"electrons_per_atom": 3.7, "centre_eV": -0.99, "lower_mark_eV": -3.6, "upper_mark_eV": 0.0}, "S 3p": {"electrons_per_atom": 4.6, "centre_eV": -3.07, "lower_mark_eV": -5.1, "upper_mark_eV": -1.8}}, "shares_within_0.3_eV_of_the_valence_band_top_percent": {"V 3d": 75, "S 3p": 14, "La 5d": 6, "La 4f": 2, "the rest": 2}, "shares_within_0.3_eV_of_the_conduction_band_bottom_percent": {"La 5d": 43, "S 3p": 17, "La 4f": 16, "Ge 4s": 12, "V 3d": 3, "Ge 4p": 1, "the rest": 9}, "shares_of_the_highest_filled_state_percent": {"V 3d": 83, "S 3p": 11, "La 5d": 4, "La 4f": 1, "the rest": 1}, "shares_of_the_lowest_empty_state_percent": {"La 5d": 73, "La 4f": 11, "S 3p": 3, "Ge 4p": 3, "the rest": 10}}, "ground_state": {"method": "r²SCAN", "program": "our DFT code", "energy_above_hull_meV_per_atom": 0, "magnetic_order": "antiferromagnetic"}, "notes_on_the_results": {"notes": ["Part of La 5d lies far down, among the s bands, which pull its lower mark down to −12.4 eV, and can pull its centre too, which comes out at −4.30 eV, so neither is given as a value.", "Part of Ge 4p lies far down, among the s bands, which pull its lower mark down to −13.3 eV, and can pull its centre too, which comes out at −7.32 eV, so neither is given as a value.", "The remaining notes are on the crystal's structure and ground state.", "Without a U, the gap in r²SCAN of a compound with moments on an open d shell can be several times too narrow."]}, "run_times": {"this_property": ["Our DFT code, r²SCAN single point with density of states (46 atoms, 3×3×3 k-mesh, 294-point k-mesh for the density of states, spin-polarised): 35 min on 16 vCPUs (AMD EPYC)."]}}